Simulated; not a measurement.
{"series": "Local modes of B_Si–O_C in 4H-SiC, by charge", "what_changes": "the charge", "about": "These values are gathered from the members' own records, and the series may have further members that aren't given here. A pair of members is compared in the methods that have both. The methods disagree on it if two put it in opposite orders, each by more than any stated margin, and it's otherwise too close to tell if one is within that margin. Signs are counted likewise. A percentage is null where the mean size is within the margin. Agreement between methods doesn't show that they're right.", "quantities": [{"quantity": "the harmonic wavenumber of the highest local vibrational mode of the defect's light atoms and their neighbours, in cm⁻¹", "methods_and_checks": ["Plane-wave PAW DFT in VASP, by finite displacements, in cells of 64 to 224 sites. Each method relaxes the defect itself, on one fixed lattice. A mode counts as local only outside the host's phonon bands, so a defect with none may still vibrate faster than one whose mode lies in a gap between them. Another method's value is for the mode that is highest in r²SCAN, though it may not be that method's own highest. It's r²SCAN's value times their ratio, which may be from a smaller cell or fewer k-points. A small v is a vacancy. For modes of heavier atoms, r²SCAN passed a check against 45 measured lines in semiconductors, with none in an oxide. It found no mode for one. Its harmonic values of the rest were 2.0% off on average and 9% at worst, and its changes between defects in one host were 8% off, with the right sign in 269 of the 270 that were over 3%. HSE06 was about 2% off, and PBEsol and RPBE 3 to 4% too low."], "members": [{"member": "0", "note": "In r²SCAN it lies in the gap between the host's phonon bands, from 627 to 740 cm⁻¹. It's mostly a motion of the atoms about the light ones.", "r²SCAN": 711.0, "HSE06": 719.0, "PBEsol": 707.0, "RPBE": 711.0}, {"member": "+1", "note": "In r²SCAN it lies in the gap between the host's phonon bands, from 627 to 740 cm⁻¹. It's mostly a motion of the atoms about the light ones.", "r²SCAN": 700.0, "HSE06": 705.0, "PBEsol": 691.0, "RPBE": 697.0}], "agreement": {"margin": 10.0, "all methods": {"on_each_member's_sign": {"agree": 2, "disagree": 0}, "on_each_pair's_order": {"agree": 1, "disagree": 0}}, "HSE06 against r²SCAN": {"on_each_member's_sign": {"agree": 2, "disagree": 0}, "on_each_pair's_order": {"agree": 1, "disagree": 0}, "mean_difference": 6.5, "mean_absolute_difference_as_percent_of_the_mean_size": 0.9, "mean_absolute_difference_in_changes_between_members_as_percent_of_their_mean_size": 27.3}, "PBEsol against r²SCAN": {"on_each_member's_sign": {"agree": 2, "disagree": 0}, "on_each_pair's_order": {"agree": 1, "disagree": 0}, "mean_difference": -6.5, "mean_absolute_difference_as_percent_of_the_mean_size": 0.9, "mean_absolute_difference_in_changes_between_members_as_percent_of_their_mean_size": 45.5}, "RPBE against r²SCAN": {"on_each_member's_sign": {"agree": 2, "disagree": 0}, "on_each_pair's_order": {"agree": 1, "disagree": 0}, "mean_difference": -1.5, "mean_absolute_difference_as_percent_of_the_mean_size": 0.2, "mean_absolute_difference_in_changes_between_members_as_percent_of_their_mean_size": 27.3}}}]}